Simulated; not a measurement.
{"material": "F-43m SiC(110) on P6₃/mmc BaAgSb(11-20)", "family": "junctions of semiconductors and insulators", "design": {"substrate": "BaAgSb", "film": "SiC", "fit": 1}, "method": "One abrupt interface between two stoichiometric slabs in vacuum, at 0 K, with the film strained to the substrate. Indices are on the axes of each space group's standard setting. Each crystal was relaxed beforehand in r²SCAN+rVV10 in VASP. The learned potential PET-MAD ranked its faces and endings, and with D3 chose the arrangement, and but for magnetic metals and some other magnets set the film's thinning and inner displacements and each slab's far face, which DFT holds as they are. r²SCAN+rVV10 in our DFT code (PAW, 480 eV, dipole correction) relaxed up to 6 Å on each side of the interface, and the same atoms of each slab alone, for up to three pairs of endings. The values are those of the pair with the highest work of separation less the cost of its two cuts, which is the potential's less what the bare slabs gain in DFT. Band edges are those of the unstrained bulk crystals in HSE06, plus any spin–orbit shift from r²SCAN in VASP, lined up by the atoms' potentials in each slab's middle, and followed to the interface along any field there.", "check_against_measurements": {"summary": "The valence offsets were compared with published measurements on 103 pairs, whatever face was measured, and the conduction offsets on 40, many of them derived from measured gaps. They were 0.91 and 0.93 eV off (root mean square). Half of the valence offsets were within 0.38 eV, but 19 missed by over 1 eV, and the worst by 3.9 eV. Sorted afterwards, those with a face that is said to be made neutral by a partly filled plane, or with a warning of a field, did no better than predicting no change, and those with a gap of over 6 eV were about 1.2 eV off. The work and the dipole are unchecked. About a fifth of the library was added after this comparison: most of its magnets, ordered alloys and semimetals, every crystal of over 24 atoms, and those with Pr, Nd or a noble gas.", "properties": {"valence offset": {"bar": "missed, with a mean error in a change of 0.92 eV, against a bar of 0.35 and 1.76 for predicting no change", "least_change_taken_as_resolved": "0.95 eV"}, "conduction offset": {"bar": "missed, with a mean error in a change of 0.70 eV, against a bar of 0.35 and 1.42 for predicting no change", "least_change_taken_as_resolved": "0.95 eV"}}}, "known_limit": "Our DFT code often warns that a k-mesh, which is shifted off Γ, lacks the crystal's symmetry. For 107 bulk crystals with that warning, the HSE06 gaps were within 0.1 eV of VASP's. Its effect on the slabs is untested.", "warnings": ["Nothing tests how far the two crystals would react in time, or whether this interface could be grown. Other faces, endings or oxygen contents can give very different values."], "caution": "Some of these results are doubtful; see the notes after them.", "substrate": {"formula": "BaAgSb", "space_group": "P6_3/mmc", "lattice_lengths_A": [4.844, 4.844, 9.208], "face": "(11-20)", "cells_in_the_ending": 1, "outer_planes_before_relaxing": "Ba₂Ag₂Sb₂, Ba₂Ag₂Sb₂ at 2.4 Å", "on_the_relaxed_bare_face": "each element's outermost atom lies at a depth of 0.0 Å for Sb, 0.2 Å for Ba and 0.4 Å for Ag", "hse06_gap_eV": 0.35, "r2scan_rvv10_gap_without_spin_orbit_coupling_eV": 0.26, "spin_orbit_coupling_included": true, "bare_ionisation_energy_eV": 3.38, "bare_electron_affinity_eV": 3.02}, "film": {"formula": "SiC", "space_group": "F-43m", "lattice_lengths_A": [4.35, 4.35, 4.35], "face": "(110)", "cells_in_the_ending": 1, "outer_planes_before_relaxing": "SiC, SiC at 1.5 Å", "on_the_relaxed_bare_face": "each element's outermost atom lies at a depth of 0.0 Å for C and 0.2 Å for Si", "note": "The lattice lengths are the unstrained crystal's, and the bare levels the strained film's.", "hse06_gap_eV": 2.22, "r2scan_rvv10_gap_without_spin_orbit_coupling_eV": 1.68, "spin_orbit_coupling_included": false, "bare_ionisation_energy_eV": 6.61, "bare_electron_affinity_eV": 4.38}, "fit": "6 cells of SiC(110) on 1 of BaAgSb(11-20), with [001] along [1-100], in 77.3 Å² and 204 atoms; the film is strained by −0.2% and −3.6% in the plane and +1.2% along its normal", "values": {"valence_offset_eV": -1.28, "conduction_offset_eV": 0.59, "work_of_separation_J_per_m2": 1.34, "shortest_distance_across_A": 2.19, "interface_dipole_eV": 1.95, "alignment": "straddling (type I), with the lower conduction edge in BaAgSb and the higher valence edge in BaAgSb"}, "standard_errors": {}, "definitions": {"valence_offset_eV": "The film's valence edge less the substrate's.", "conduction_offset_eV": "The film's conduction edge less the substrate's.", "work_of_separation_J_per_m2": "The energy to part the interface into two relaxed slabs, with the film still strained.", "shortest_distance_across_A": "The shortest distance between an atom of the substrate and one of the film.", "interface_dipole_eV": "How far joining raises the film's levels against the substrate's, from where a common vacuum level puts them."}, "search": ["the learned potential PET-MAD, with D3's dispersion, relaxed 32 placings, and has a work of separation of 1.38 J/m² for this one", "BaAgSb ends, before relaxing and in one cell of its face, in Ba₂Ag₂Sb₂, Ba₂Ag₂Sb₂ at 2.4 Å", "SiC ends, before relaxing and in one cell of its face, in SiC, SiC at 1.5 Å"], "other_endings": [], "bonding": "shortest distance across 2.19 Å (C–Sb, the film's atom first); contacts within 1.17 times their covalent radii and 0.7 Å of both atoms' shortest: C–Sb 1.3 per nm² at 2.19 Å, C–Ag 3.9 per nm² at 2.39–2.55 Å, Si–Ag 3.9 per nm² at 2.48–2.79 Å, Si–Sb 3.9 per nm² at 2.61–2.78 Å, C–Ba 2.6 per nm² at 2.64–2.69 Å, Si–Ba 2.6 per nm² at 3.06–3.12 Å", "structure": {"cell_A": [[8.39, 0.0, 0.0], [0.0, 9.208, 0.0], [0.0, 0.0, 56.0]], "symbols": "Ba Ba Ag Ag Sb Sb Ba Ba Ag Ag Sb Sb Ba Ba Ag Ag Sb Sb Ba Ba Ag Ag Sb Sb Ba Ba Ag Ag Sb Sb Ba Ba Ag Ag Sb Sb Ba Ba Ag Ag Sb Sb Ba Ba Ag Ag Sb Sb Ba Ba Ag Ag Sb Sb Ba Ba Ag Ag Sb Sb Si C Si C Si C Si C Si C Si C Si C Si C Si C Si C Si C Si C Si C Si C Si C Si C Si C Si C Si C Si C Si C Si C Si C Si C Si C Si C Si C Si C Si C Si C Si C Si C Si C Si C Si C Si C Si C Si C Si C Si C Si C Si C Si C Si C Si C Si C Si C Si C Si C Si C Si C Si C Si C Si C Si C Si C Si C Si C Si C Si C Si C Si C Si C Si C Si C Si C Si C Si C Si C Si C Si C Si C", "substrate_atoms": 60, "positions_from_the_learned_potential_A": [[4.2, 9.21, 7.54], [4.19, 4.61, 7.54], [1.06, 2.3, 7.8], [7.33, 6.89, 7.8], [1.6, 6.9, 7.36], [6.8, 2.31, 7.37], [8.39, 9.21, 9.9], [8.39, 4.6, 9.91], [5.69, 2.3, 9.89], [2.7, 6.91, 9.9], [5.54, 6.91, 9.88], [2.85, 2.3, 9.88], [4.2, 0.0, 12.33], [4.2, 4.6, 12.33], [1.4, 2.3, 12.33], [6.99, 6.91, 12.33], [1.4, 6.91, 12.33], [6.99, 2.3, 12.33], [8.39, 0.0, 14.75], [8.39, 4.6, 14.75], [5.59, 2.3, 14.75], [2.8, 6.91, 14.75], [5.59, 6.91, 14.75], [2.8, 2.3, 14.75], [4.2, 0.0, 17.17], [4.2, 4.6, 17.17], [1.4, 2.3, 17.17], [6.99, 6.91, 17.17], [1.4, 6.91, 17.17], [6.99, 2.3, 17.17], [8.39, 0.0, 19.59], [8.39, 4.6, 19.59], [5.59, 2.3, 19.59], [2.8, 6.91, 19.59], [5.59, 6.91, 19.59], [2.8, 2.3, 19.59], [4.2, 0.0, 22.02], [4.2, 4.6, 22.02], [1.4, 2.3, 22.02], [6.99, 6.91, 22.02], [1.4, 6.91, 22.02], [6.99, 2.3, 22.02], [8.39, 0.0, 24.44], [8.39, 4.6, 24.44], [5.59, 2.3, 24.44], [2.8, 6.91, 24.44], [5.59, 6.91, 24.44], [2.8, 2.3, 24.44], [4.1, 0.13, 27.16], [4.1, 4.49, 27.15], [1.2, 2.3, 26.67], [7.13, 6.91, 26.63], [1.55, 6.92, 26.86], [6.85, 2.31, 26.95], [8.29, 9.07, 28.93], [8.3, 4.76, 28.93], [6.39, 2.31, 29.85], [2.82, 6.9, 29.79], [5.64, 6.91, 28.94], [2.49, 2.31, 29.97], [7.01, 5.38, 48.39], [6.2, 3.84, 48.64], [5.14, 3.84, 47.11], [8.3, 5.38, 47.07], [7.23, 5.38, 45.49], [6.17, 3.84, 45.52], [5.14, 3.84, 43.96], [8.28, 5.38, 43.95], [7.23, 5.38, 42.4], [6.18, 3.84, 42.4], [5.13, 3.84, 40.85], [8.27, 5.38, 40.85], [7.23, 5.38, 39.29], [6.18, 3.84, 39.29], [5.13, 3.84, 37.74], [8.27, 5.38, 37.74], [7.23, 5.38, 36.18], [6.18, 3.85, 36.19], [5.14, 3.86, 34.63], [8.26, 5.38, 34.62], [7.26, 5.37, 33.0], [6.15, 3.86, 33.05], [5.04, 3.88, 31.52], [8.38, 5.35, 31.53], [2.82, 5.38, 48.39], [2.0, 3.84, 48.64], [0.94, 3.84, 47.11], [4.1, 5.38, 47.07], [3.03, 5.38, 45.49], [1.98, 3.84, 45.52], [0.94, 3.84, 43.96], [4.08, 5.38, 43.95], [3.04, 5.38, 42.4], [1.98, 3.84, 42.4], [0.94, 3.84, 40.85], [4.08, 5.38, 40.85], [3.04, 5.38, 39.29], [1.98, 3.84, 39.29], [0.94, 3.84, 37.74], [4.08, 5.38, 37.74], [3.04, 5.38, 36.18], [1.98, 3.84, 36.19], [0.92, 3.84, 34.66], [4.09, 5.38, 34.63], [3.04, 5.38, 33.05], [2.01, 3.82, 33.13], [0.88, 3.77, 31.67], [4.05, 5.39, 31.5], [7.01, 8.45, 48.39], [6.2, 6.91, 48.64], [5.14, 6.91, 47.11], [8.3, 8.45, 47.07], [7.23, 8.45, 45.49], [6.17, 6.91, 45.52], [5.14, 6.91, 43.96], [8.28, 8.45, 43.95], [7.23, 8.45, 42.4], [6.18, 6.91, 42.4], [5.13, 6.91, 40.85], [8.27, 8.45, 40.85], [7.23, 8.45, 39.29], [6.18, 6.91, 39.29], [5.13, 6.91, 37.74], [8.27, 8.45, 37.74], [7.23, 8.44, 36.18], [6.18, 6.91, 36.17], [5.15, 6.91, 34.6], [8.26, 8.45, 34.62], [7.26, 8.46, 33.0], [6.22, 6.91, 33.01], [5.07, 6.91, 31.51], [8.38, 8.47, 31.53], [2.82, 8.45, 48.39], [2.0, 6.91, 48.64], [0.94, 6.91, 47.11], [4.1, 8.45, 47.07], [3.03, 8.45, 45.49], [1.98, 6.91, 45.52], [0.94, 6.91, 43.96], [4.08, 8.45, 43.95], [3.04, 8.45, 42.4], [1.98, 6.91, 42.4], [0.94, 6.91, 40.85], [4.08, 8.45, 40.85], [3.04, 8.45, 39.29], [1.98, 6.91, 39.29], [0.94, 6.91, 37.74], [4.08, 8.45, 37.74], [3.04, 8.44, 36.18], [1.98, 6.91, 36.19], [0.93, 6.91, 34.63], [4.09, 8.44, 34.63], [3.04, 8.45, 33.05], [2.01, 6.91, 33.11], [0.93, 6.91, 31.58], [4.05, 8.44, 31.5], [7.01, 2.31, 48.39], [6.2, 0.77, 48.64], [5.14, 0.77, 47.11], [8.3, 2.31, 47.07], [7.23, 2.31, 45.49], [6.17, 0.77, 45.52], [5.14, 0.77, 43.96], [8.28, 2.31, 43.95], [7.23, 2.31, 42.4], [6.18, 0.77, 42.4], [5.13, 0.77, 40.85], [8.27, 2.31, 40.85], [7.23, 2.31, 39.29], [6.18, 0.77, 39.29], [5.13, 0.77, 37.74], [8.27, 2.31, 37.74], [7.22, 2.31, 36.19], [6.18, 0.77, 36.19], [5.14, 0.76, 34.63], [8.25, 2.31, 34.63], [7.17, 2.31, 33.07], [6.15, 0.76, 33.05], [5.05, 0.74, 31.52], [8.17, 2.31, 31.54], [2.82, 2.31, 48.39], [2.0, 0.77, 48.64], [0.94, 0.77, 47.11], [4.1, 2.31, 47.07], [3.03, 2.31, 45.49], [1.98, 0.77, 45.52], [0.94, 0.77, 43.96], [4.08, 2.31, 43.95], [3.04, 2.31, 42.4], [1.98, 0.77, 42.4], [0.94, 0.77, 40.85], [4.08, 2.31, 40.85], [3.04, 2.31, 39.29], [1.98, 0.77, 39.29], [0.94, 0.77, 37.74], [4.08, 2.31, 37.74], [3.04, 2.31, 36.19], [1.98, 0.77, 36.19], [0.92, 0.78, 34.65], [4.11, 2.31, 34.66], [3.05, 2.31, 33.15], [2.01, 0.8, 33.13], [0.88, 0.85, 31.67], [4.03, 2.31, 31.54]], "relaxed_positions_A": [[4.2, 9.21, 7.54], [4.19, 4.61, 7.54], [1.06, 2.3, 7.8], [7.33, 6.89, 7.8], [1.6, 6.9, 7.36], [6.8, 2.31, 7.37], [8.39, 9.21, 9.9], [8.39, 4.6, 9.91], [5.69, 2.3, 9.89], [2.7, 6.91, 9.9], [5.54, 6.91, 9.88], [2.85, 2.3, 9.88], [4.2, 0.0, 12.33], [4.2, 4.6, 12.33], [1.4, 2.3, 12.33], [6.99, 6.91, 12.33], [1.4, 6.91, 12.33], [6.99, 2.3, 12.33], [8.39, 0.0, 14.75], [8.39, 4.6, 14.75], [5.59, 2.3, 14.75], [2.8, 6.91, 14.75], [5.59, 6.91, 14.75], [2.8, 2.3, 14.75], [4.2, 0.0, 17.17], [4.2, 4.6, 17.17], [1.4, 2.3, 17.17], [6.99, 6.91, 17.17], [1.4, 6.91, 17.17], [6.99, 2.3, 17.17], [8.39, 0.0, 19.59], [8.39, 4.6, 19.59], [5.59, 2.3, 19.59], [2.8, 6.91, 19.59], [5.59, 6.91, 19.59], [2.8, 2.3, 19.59], [4.2, 0.0, 22.02], [4.2, 4.6, 22.02], [1.4, 2.3, 22.02], [6.99, 6.91, 22.02], [1.4, 6.91, 22.02], [6.99, 2.3, 22.02], [8.39, 0.0, 24.44], [8.39, 4.6, 24.44], [5.59, 2.3, 24.44], [2.8, 6.91, 24.44], [5.59, 6.91, 24.44], [2.8, 2.3, 24.44], [4.18, 0.11, 27.33], [4.14, 4.53, 26.92], [1.28, 2.28, 26.71], [7.1, 6.93, 26.66], [1.55, 6.91, 26.88], [6.92, 2.32, 26.89], [8.23, 8.98, 28.91], [8.29, 4.73, 28.89], [6.45, 2.02, 29.79], [2.78, 6.96, 29.78], [5.57, 6.69, 28.99], [2.41, 2.37, 29.93], [6.92, 5.42, 48.4], [6.1, 3.89, 48.65], [5.04, 3.89, 47.12], [8.2, 5.42, 47.08], [7.13, 5.42, 45.5], [6.08, 3.89, 45.53], [5.04, 3.89, 43.97], [8.18, 5.42, 43.96], [7.14, 5.42, 42.41], [6.08, 3.89, 42.41], [5.04, 3.89, 40.86], [8.18, 5.42, 40.86], [7.14, 5.42, 39.3], [6.08, 3.89, 39.3], [5.04, 3.89, 37.75], [8.18, 5.42, 37.74], [7.14, 5.43, 36.18], [6.09, 3.9, 36.2], [5.04, 3.91, 34.67], [8.17, 5.44, 34.62], [7.18, 5.42, 33.0], [6.06, 3.91, 33.07], [4.81, 3.95, 31.72], [8.29, 5.4, 31.49], [2.72, 5.42, 48.4], [1.91, 3.89, 48.65], [0.85, 3.89, 47.12], [4.01, 5.42, 47.08], [2.94, 5.42, 45.5], [1.88, 3.89, 45.53], [0.85, 3.89, 43.97], [3.99, 5.42, 43.96], [2.94, 5.42, 42.41], [1.89, 3.89, 42.41], [0.84, 3.89, 40.86], [3.98, 5.42, 40.86], [2.94, 5.42, 39.3], [1.89, 3.89, 39.3], [0.84, 3.89, 37.75], [3.98, 5.42, 37.74], [2.94, 5.43, 36.19], [1.89, 3.89, 36.19], [0.81, 3.89, 34.66], [3.99, 5.44, 34.64], [2.92, 5.44, 33.1], [1.9, 3.88, 33.13], [0.78, 3.81, 31.67], [3.9, 5.46, 31.51], [6.92, 8.49, 48.4], [6.1, 6.96, 48.65], [5.04, 6.96, 47.12], [8.2, 8.49, 47.08], [7.13, 8.49, 45.5], [6.08, 6.96, 45.53], [5.04, 6.96, 43.97], [8.18, 8.49, 43.96], [7.14, 8.49, 42.41], [6.08, 6.96, 42.41], [5.04, 6.96, 40.86], [8.18, 8.49, 40.86], [7.14, 8.49, 39.3], [6.08, 6.96, 39.3], [5.04, 6.96, 37.75], [8.18, 8.49, 37.74], [7.14, 8.5, 36.18], [6.08, 6.96, 36.18], [5.06, 6.96, 34.6], [8.16, 8.5, 34.62], [7.16, 8.52, 33.0], [6.12, 6.96, 33.0], [4.96, 6.96, 31.51], [8.3, 8.53, 31.51], [2.72, 8.49, 48.4], [1.91, 6.96, 48.65], [0.85, 6.96, 47.12], [4.01, 8.49, 47.08], [2.94, 8.49, 45.5], [1.88, 6.96, 45.53], [0.85, 6.96, 43.97], [3.99, 8.49, 43.96], [2.94, 8.49, 42.41], [1.89, 6.96, 42.41], [0.84, 6.96, 40.86], [3.98, 8.49, 40.86], [2.94, 8.49, 39.3], [1.89, 6.96, 39.3], [0.84, 6.96, 37.75], [3.98, 8.49, 37.74], [2.95, 8.49, 36.18], [1.88, 6.96, 36.2], [0.84, 6.97, 34.65], [3.99, 8.49, 34.63], [2.95, 8.5, 33.05], [1.91, 6.97, 33.12], [0.84, 6.96, 31.61], [3.93, 8.47, 31.48], [6.92, 2.36, 48.4], [6.1, 0.82, 48.65], [5.04, 0.82, 47.12], [8.2, 2.35, 47.08], [7.13, 2.35, 45.5], [6.08, 0.82, 45.53], [5.04, 0.82, 43.97], [8.18, 2.35, 43.96], [7.14, 2.35, 42.41], [6.08, 0.82, 42.41], [5.04, 0.82, 40.86], [8.18, 2.35, 40.86], [7.14, 2.35, 39.3], [6.08, 0.82, 39.3], [5.04, 0.82, 37.75], [8.18, 2.35, 37.74], [7.13, 2.35, 36.19], [6.08, 0.82, 36.19], [5.05, 0.8, 34.62], [8.14, 2.35, 34.62], [7.06, 2.34, 33.05], [6.03, 0.8, 33.02], [5.01, 0.77, 31.37], [8.05, 2.37, 31.53], [2.72, 2.36, 48.4], [1.91, 0.82, 48.65], [0.85, 0.82, 47.12], [4.01, 2.35, 47.08], [2.94, 2.35, 45.5], [1.88, 0.82, 45.53], [0.85, 0.82, 43.97], [3.99, 2.35, 43.96], [2.94, 2.35, 42.41], [1.89, 0.82, 42.41], [0.84, 0.82, 40.86], [3.98, 2.35, 40.86], [2.94, 2.35, 39.3], [1.89, 0.82, 39.3], [0.84, 0.82, 37.75], [3.98, 2.35, 37.74], [2.94, 2.36, 36.2], [1.89, 0.83, 36.19], [0.83, 0.83, 34.65], [4.02, 2.36, 34.66], [2.96, 2.36, 33.15], [1.91, 0.85, 33.11], [0.78, 0.91, 31.65], [3.95, 2.36, 31.49]], "largest_force_eV_per_A": 0.203}, "notes_on_the_results": {"warnings": ["The crystals have begun to react or mix, and the values include that. These atoms have lost at least half of their shortest bonds to their own crystal, and are bonded to the other: 1 Ag of BaAgSb (from Sb to C) and 1 Sb of BaAgSb (from Ag to C)."]}, "run_times": ["structure search with the learned potential PET-MAD and D3 (204 atoms): 434 s on 16 vCPUs (AMD EPYC).", "r²SCAN+rVV10 potentials and edges of a bulk crystal in our DFT code, 2 runs (2 to 6 atoms): 6 s each on 16 vCPUs (AMD EPYC, Intel Xeon).", "HSE06 band edges of a bulk crystal in our DFT code, 2 runs (2 to 6 atoms): 8 to 11 s each on 16 vCPUs (AMD EPYC, Intel Xeon).", "r²SCAN+rVV10 relaxation of a slab in our DFT code, 4 runs (60 to 204 atoms): 62 to 3,807 s each on 16 vCPUs (AMD EPYC, Intel Xeon).", "r²SCAN+rVV10 single point of a slab in our DFT code, 3 runs (60 to 204 atoms): 38 to 306 s each on 16 vCPUs (AMD EPYC)."]}